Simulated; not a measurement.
{"formula": "K2IrH2F8", "space_group": "P2_1/c", "property": "a calculation that gave no result", "of": {"calculation": "magnetocrystalline anisotropy", "settings": {"functional": "r2SCAN", "self-consistent": false}}, "method": {"name": "magnetocrystalline anisotropy, for the crystal as relaxed in r²SCAN", "program": "dft"}, "notes": ["The remaining notes are on the crystal's structure and ground state.", "With spin–orbit coupling a gap in r²SCAN is usually too narrow, so it needn't be nearer the real one than the gap without.", "The magnetic orders were compared without spin–orbit coupling, which is strong on Ir, and can change which is lowest.", "r²SCAN can choose the wrong magnetic order, or give one to a crystal that really has none."], "caution": "The crystal's structure or ground state is in some doubt; see the notes after the results.", "structure": {"cell": {"a": 5.325, "b": 8.054, "c": 8.59, "beta": 92.15}, "sites": [["K", "4e", 0.4241, 0.1852, 0.7081], ["Ir", "2a", 0, 0, 0], ["H", "4e", 0.1402, 0.6649, 0.0547], ["F", "4e", 0.0924, 0.2365, 0.9623], ["F", "4e", 0.1792, 0.005, 0.1989], ["F", "4e", 0.2991, 0.5679, 0.3997], ["F", "4e", 0.3035, 0.6116, 0.0628]], "relaxed_in": "r²SCAN", "starting_structure": "a guess, made by putting other elements into another crystal's structure, and relaxing or resizing it with learned potentials"}, "ground_state": {"method": "r²SCAN", "program": "dft", "energy_above_hull_meV_per_atom": 0, "magnetic_order": "ferromagnetic", "kind_of_order_is_decided_in_this_method": false}, "notes_on_the_results": {"notes": ["The anisotropy is not settled, since second variation couldn't be solved, and self-consistent runs alone aren't made for an order of so low a symmetry. The finest k-mesh has 40 points, with a smearing of 0.05 eV.", "The remaining notes are on the crystal's structure and ground state.", "The magnetic order is undecided, since the lowest states are too close to rank with confidence.", "Without a U, the gap in r²SCAN of a compound with moments on an open d shell can be several times too narrow."]}, "run_times": {"this_calculation": ["r²SCAN single point with force-theorem magnetic anisotropy, stopped by an error (26 atoms, 40 k-points, spin-polarised): 26 s on 16 vCPUs (AMD EPYC).", "r²SCAN single point (26 atoms, 40 k-points, spin-polarised): 41 s on 16 vCPUs (Intel Xeon).", "pymatgen, Ewald sums of magnetic dipoles: 1 s on 4 vCPUs (AMD EPYC).", "Together these used 18 vCPU-minutes."]}}